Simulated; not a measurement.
{"material": "F-43m InAs(110) on P4₂/nmc HfO₂(100)", "family": "junctions of semiconductors and insulators", "design": {"substrate": "HfO2 P4_2/nmc", "film": "InAs", "fit": 1}, "method": "One abrupt interface between two stoichiometric slabs in vacuum, at 0 K, with the film strained to the substrate. Indices are on the axes of each space group's standard setting. Each crystal was relaxed beforehand in r²SCAN+rVV10 in VASP. The learned potential PET-MAD ranked its faces and endings, and with D3 chose the arrangement, and but for magnetic metals and some other magnets set the film's thinning and inner displacements and each slab's far face, which DFT holds as they are. r²SCAN+rVV10 in our DFT code (PAW, 480 eV, dipole correction) relaxed up to 6 Å on each side of the interface, and the same atoms of each slab alone, for up to three pairs of endings. The values are those of the pair with the highest work of separation less the cost of its two cuts, which is the potential's less what the bare slabs gain in DFT. Band edges are those of the unstrained bulk crystals in HSE06, plus any spin–orbit shift from r²SCAN in VASP, lined up by the atoms' potentials in each slab's middle, and followed to the interface along any field there.", "check_against_measurements": {"summary": "The valence offsets were compared with published measurements on 103 pairs, whatever face was measured, and the conduction offsets on 40, many of them derived from measured gaps. They were 0.91 and 0.93 eV off (root mean square). Half of the valence offsets were within 0.38 eV, but 19 missed by over 1 eV, and the worst by 3.9 eV. Sorted afterwards, those with a face that is said to be made neutral by a partly filled plane, or with a warning of a field, did no better than predicting no change, and those with a gap of over 6 eV were about 1.2 eV off. The work and the dipole are unchecked. About a fifth of the library was added after this comparison: most of its magnets, ordered alloys and semimetals, every crystal of over 24 atoms, and those with Pr, Nd or a noble gas.", "properties": {"valence offset": {"bar": "missed, with a mean error in a change of 0.92 eV, against a bar of 0.35 and 1.76 for predicting no change", "least_change_taken_as_resolved": "0.95 eV"}, "conduction offset": {"bar": "missed, with a mean error in a change of 0.70 eV, against a bar of 0.35 and 1.42 for predicting no change", "least_change_taken_as_resolved": "0.95 eV"}}}, "known_limit": "Our DFT code often warns that a k-mesh, which is shifted off Γ, lacks the crystal's symmetry. For 107 bulk crystals with that warning, the HSE06 gaps were within 0.1 eV of VASP's. Its effect on the slabs is untested.", "warnings": ["Nothing tests how far the two crystals would react in time, or whether this interface could be grown. Other faces, endings or oxygen contents can give very different values."], "caution": "Some of these results are doubtful; see the notes after them.", "substrate": {"formula": "HfO2", "space_group": "P4_2/nmc", "lattice_lengths_A": [3.564, 3.564, 5.152], "face": "(100)", "cells_in_the_ending": 1, "outer_planes_before_relaxing": "HfO₂, HfO₂ at 1.8 Å", "on_the_relaxed_bare_face": "each element's outermost atom lies at a depth of 0.0 Å for O and 0.3 Å for Hf", "hse06_gap_eV": 6.3, "r2scan_rvv10_gap_without_spin_orbit_coupling_eV": 5.16, "spin_orbit_coupling_included": true, "bare_ionisation_energy_eV": 7.18, "bare_electron_affinity_eV": 0.88}, "film": {"formula": "InAs", "space_group": "F-43m", "lattice_lengths_A": [6.088, 6.088, 6.088], "face": "(110)", "cells_in_the_ending": 1, "outer_planes_before_relaxing": "InAs, InAs at 2.2 Å", "on_the_relaxed_bare_face": "each element's outermost atom lies at a depth of 0.0 Å for As and 0.7 Å for In", "note": "The lattice lengths are the unstrained crystal's, and the bare levels the strained film's.", "hse06_gap_eV": 0.29, "r2scan_rvv10_gap_without_spin_orbit_coupling_eV": 0.12, "spin_orbit_coupling_included": true, "bare_ionisation_energy_eV": 5.2, "bare_electron_affinity_eV": 4.91}, "fit": "2 cells of InAs(110) on 3 of HfO₂(100), with [001] along [011], in 55.1 Å² and 143 atoms; the film is strained by +3.7% and +1.4% in the plane and −1.7% along its normal", "values": {"valence_offset_eV": 2.94, "conduction_offset_eV": -3.07, "work_of_separation_J_per_m2": 0.77, "shortest_distance_across_A": 2.18, "interface_dipole_eV": 0.96, "alignment": "straddling (type I), with the lower conduction edge in InAs and the higher valence edge in InAs"}, "standard_errors": {}, "definitions": {"valence_offset_eV": "The film's valence edge less the substrate's.", "conduction_offset_eV": "The film's conduction edge less the substrate's.", "work_of_separation_J_per_m2": "The energy to part the interface into two relaxed slabs, with the film still strained.", "shortest_distance_across_A": "The shortest distance between an atom of the substrate and one of the film.", "interface_dipole_eV": "How far joining raises the film's levels against the substrate's, from where a common vacuum level puts them."}, "search": ["the learned potential PET-MAD, with D3's dispersion, relaxed 32 placings, and has a work of separation of 0.77 J/m² for this one", "HfO₂ ends, before relaxing and in one cell of its face, in HfO₂, HfO₂ at 1.8 Å", "InAs ends, before relaxing and in one cell of its face, in InAs, InAs at 2.2 Å"], "other_endings": [], "bonding": "shortest distance across 2.18 Å (In–O, the film's atom first); contacts within 1.17 times their covalent radii and 0.7 Å of both atoms' shortest: In–O 3.6 per nm² at 2.18–2.25 Å, As–Hf 3.6 per nm² at 2.79–2.84 Å", "structure": {"cell_A": [[3.564, 5.152, 0.0], [-7.128, 5.152, 0.0], [0.0, 0.0, 56.0]], "symbols": "Hf O O Hf O O Hf O O Hf O O Hf O O Hf O O Hf O O Hf O O Hf O O Hf O O Hf O O Hf O O Hf O O Hf O O Hf O O Hf O O Hf O O Hf O O Hf O O Hf O O Hf O O Hf O O Hf O O Hf O O Hf O O Hf O O Hf O O Hf O O Hf O O Hf O O Hf O O Hf O O Hf O O In As In As In As In As In As In As In As In As In As In As In As In As In As In As In As In As In As In As In As In As In As In As", "substrate_atoms": 99, "positions_from_the_learned_potential_A": [[-3.56, 7.2, 7.52], [-1.78, 6.06, 7.18], [-1.78, 8.49, 7.24], [-1.78, 4.68, 8.78], [-3.56, 5.85, 9.03], [-3.57, 8.47, 9.08], [-3.56, 7.67, 11.01], [-1.78, 6.72, 11.0], [-5.35, 4.14, 10.84], [-1.78, 5.15, 12.68], [-3.56, 6.19, 12.68], [-3.56, 8.77, 12.68], [-3.56, 7.73, 14.46], [-1.78, 6.69, 14.46], [-5.35, 4.11, 14.46], [-1.78, 5.15, 16.25], [-3.56, 6.19, 16.25], [-3.56, 8.77, 16.25], [-3.56, 7.73, 18.03], [-1.78, 6.69, 18.03], [-5.35, 4.11, 18.03], [-1.78, 5.15, 19.81], [-3.56, 6.19, 19.81], [-3.56, 8.77, 19.81], [-3.57, 7.76, 21.54], [-1.84, 6.7, 21.55], [-5.48, 4.16, 21.61], [-1.71, 4.94, 23.52], [-3.44, 6.03, 23.61], [-3.65, 8.61, 23.4], [-3.41, 7.45, 25.11], [-1.51, 6.31, 25.45], [-1.71, 8.81, 25.05], [-0.0, 2.05, 7.52], [-5.35, 6.06, 7.18], [1.78, 3.34, 7.24], [-5.35, 4.68, 8.78], [0.0, 0.69, 9.03], [-0.0, 3.31, 9.08], [0.0, 2.52, 11.01], [-5.35, 6.72, 11.0], [1.78, 4.14, 10.84], [-5.35, 5.15, 12.68], [0.0, 1.04, 12.68], [0.0, 3.61, 12.68], [0.0, 2.58, 14.46], [-5.35, 6.69, 14.46], [1.78, 4.11, 14.46], [-5.35, 5.15, 16.25], [0.0, 1.04, 16.25], [0.0, 3.61, 16.25], [0.0, 2.58, 18.03], [-5.35, 6.69, 18.03], [1.78, 4.11, 18.03], [-5.35, 5.15, 19.81], [0.0, 1.04, 19.81], [0.0, 3.61, 19.81], [0.02, 2.58, 21.56], [-5.32, 6.69, 21.73], [1.74, 4.17, 21.66], [-5.35, 5.07, 23.51], [-0.18, 0.89, 23.37], [0.14, 3.51, 23.59], [-0.26, 2.19, 25.07], [-5.48, 6.64, 24.97], [2.55, 3.9, 25.65], [-0.0, 7.2, 7.52], [1.78, 6.06, 7.18], [-1.78, 3.34, 7.24], [1.78, 4.68, 8.78], [0.0, 5.85, 9.03], [-3.57, 3.31, 9.08], [0.0, 7.67, 11.01], [-1.78, 1.57, 11.0], [-1.78, 4.14, 10.84], [1.78, 5.15, 12.68], [-0.0, 6.19, 12.68], [-3.56, 3.61, 12.68], [-3.56, 2.58, 14.46], [-1.78, 1.54, 14.46], [-1.78, 4.11, 14.46], [1.78, 5.15, 16.25], [-0.0, 6.19, 16.25], [-3.56, 3.61, 16.25], [-3.56, 2.58, 18.03], [-1.78, 1.54, 18.03], [-1.78, 4.11, 18.03], [1.78, 5.15, 19.81], [-0.0, 6.19, 19.81], [-3.56, 3.61, 19.81], [-0.03, 7.61, 21.49], [-1.77, 1.67, 21.37], [-1.54, 4.18, 21.66], [1.85, 4.76, 23.78], [0.03, 6.13, 23.3], [-3.56, 3.61, 23.17], [0.0, 7.57, 24.8], [1.6, 6.26, 25.29], [-1.9, 3.63, 25.08], [-1.4, 5.71, 48.1], [-0.36, 3.4, 48.82], [-1.16, 2.22, 46.58], [-0.25, 7.42, 46.48], [-1.16, 6.06, 44.35], [-0.27, 3.51, 44.4], [-1.15, 2.21, 42.27], [-0.25, 7.4, 42.27], [2.41, 3.5, 40.15], [-0.25, 3.54, 40.15], [-1.15, 2.21, 38.04], [3.31, 4.83, 38.04], [-1.15, 6.08, 35.92], [-0.25, 3.54, 35.92], [-1.15, 2.21, 33.81], [-0.25, 7.4, 33.81], [-1.13, 6.13, 31.64], [-0.25, 3.58, 31.74], [-1.18, 2.2, 29.7], [-0.24, 7.37, 29.43], [-1.35, 5.69, 27.6], [-0.18, 3.35, 27.59], [2.17, 3.14, 48.1], [-3.92, 5.97, 48.82], [-4.72, 4.79, 46.58], [3.31, 4.84, 46.48], [2.4, 3.49, 44.35], [-3.84, 6.09, 44.4], [-4.72, 4.79, 42.27], [3.31, 4.83, 42.27], [-1.15, 6.08, 40.15], [-3.82, 6.11, 40.15], [-4.72, 4.79, 38.04], [-0.25, 7.4, 38.04], [2.41, 3.5, 35.92], [-3.82, 6.11, 35.92], [-4.72, 4.79, 33.81], [3.31, 4.83, 33.81], [-4.72, 8.61, 31.72], [-3.8, 6.09, 31.7], [-4.69, 4.76, 29.59], [3.37, 4.89, 29.71], [2.36, 3.52, 27.78], [-3.89, 6.11, 27.52]], "relaxed_positions_A": [[-3.56, 7.2, 7.52], [-1.78, 6.06, 7.18], [-1.78, 8.49, 7.24], [-1.78, 4.68, 8.78], [-3.56, 5.85, 9.03], [-3.57, 8.47, 9.08], [-3.56, 7.67, 11.01], [-1.78, 6.72, 11.0], [-5.35, 4.14, 10.84], [-1.78, 5.15, 12.68], [-3.56, 6.19, 12.68], [-3.56, 8.77, 12.68], [-3.56, 7.73, 14.46], [-1.78, 6.69, 14.46], [-5.35, 4.11, 14.46], [-1.78, 5.15, 16.25], [-3.56, 6.19, 16.25], [-3.56, 8.77, 16.25], [-3.56, 7.73, 18.03], [-1.78, 6.69, 18.03], [-5.35, 4.11, 18.03], [-1.78, 5.15, 19.81], [-3.56, 6.19, 19.81], [-3.56, 8.77, 19.81], [-3.57, 7.75, 21.53], [-1.83, 6.7, 21.53], [-5.47, 4.15, 21.61], [-1.71, 4.93, 23.53], [-3.43, 6.04, 23.58], [-3.66, 8.61, 23.39], [-3.42, 7.45, 25.09], [-1.52, 6.3, 25.44], [-1.71, 8.8, 25.03], [-0.0, 2.05, 7.52], [-5.35, 6.06, 7.18], [1.78, 3.34, 7.24], [-5.35, 4.68, 8.78], [0.0, 0.69, 9.03], [-0.0, 3.31, 9.08], [0.0, 2.52, 11.01], [-5.35, 6.72, 11.0], [1.78, 4.14, 10.84], [-5.35, 5.15, 12.68], [0.0, 1.04, 12.68], [0.0, 3.61, 12.68], [0.0, 2.58, 14.46], [-5.35, 6.69, 14.46], [1.78, 4.11, 14.46], [-5.35, 5.15, 16.25], [0.0, 1.04, 16.25], [0.0, 3.61, 16.25], [0.0, 2.58, 18.03], [-5.35, 6.69, 18.03], [1.78, 4.11, 18.03], [-5.35, 5.15, 19.81], [0.0, 1.04, 19.81], [0.0, 3.61, 19.81], [0.01, 2.58, 21.57], [-5.32, 6.68, 21.71], [1.74, 4.17, 21.65], [-5.35, 5.07, 23.5], [-0.17, 0.89, 23.36], [0.14, 3.51, 23.6], [-0.26, 2.18, 25.07], [-5.47, 6.63, 24.95], [2.54, 3.89, 25.64], [-0.0, 7.2, 7.52], [1.78, 6.06, 7.18], [-1.78, 3.34, 7.24], [1.78, 4.68, 8.78], [0.0, 5.85, 9.03], [-3.57, 3.31, 9.08], [0.0, 7.67, 11.01], [-1.78, 1.57, 11.0], [-1.78, 4.14, 10.84], [1.78, 5.15, 12.68], [0.0, 6.19, 12.68], [-3.56, 3.61, 12.68], [-3.56, 2.58, 14.46], [-1.78, 1.54, 14.46], [-1.78, 4.11, 14.46], [1.78, 5.15, 16.25], [0.0, 6.19, 16.25], [-3.56, 3.61, 16.25], [-3.56, 2.58, 18.03], [-1.78, 1.54, 18.03], [-1.78, 4.11, 18.03], [1.78, 5.15, 19.81], [0.0, 6.19, 19.81], [-3.56, 3.61, 19.81], [-0.03, 7.62, 21.49], [-1.77, 1.66, 21.38], [-1.55, 4.18, 21.66], [1.84, 4.76, 23.77], [0.02, 6.13, 23.29], [-3.55, 3.61, 23.18], [0.0, 7.56, 24.8], [1.6, 6.24, 25.28], [-1.89, 3.61, 25.08], [-1.39, 5.71, 48.14], [-0.35, 3.39, 48.86], [-1.15, 2.21, 46.61], [-0.24, 7.41, 46.51], [-1.15, 6.06, 44.39], [-0.27, 3.51, 44.44], [-1.14, 2.21, 42.3], [-0.24, 7.4, 42.3], [2.42, 3.5, 40.19], [-0.24, 3.53, 40.19], [-1.14, 2.21, 38.07], [3.32, 4.82, 38.07], [-1.14, 6.07, 35.96], [-0.24, 3.53, 35.96], [-1.14, 2.21, 33.84], [-0.24, 7.4, 33.84], [-1.12, 6.13, 31.67], [-0.26, 3.57, 31.76], [-1.18, 2.19, 29.72], [-0.26, 7.36, 29.44], [-1.4, 5.66, 27.6], [-0.19, 3.34, 27.6], [2.18, 3.13, 48.14], [-3.91, 5.97, 48.86], [-4.71, 4.79, 46.61], [3.32, 4.84, 46.51], [2.41, 3.48, 44.39], [-3.83, 6.08, 44.44], [-4.71, 4.78, 42.3], [3.32, 4.82, 42.3], [-1.14, 6.07, 40.19], [-3.81, 6.11, 40.19], [-4.71, 4.78, 38.07], [-0.24, 7.4, 38.07], [2.42, 3.5, 35.96], [-3.81, 6.11, 35.96], [-4.71, 4.78, 33.84], [3.32, 4.82, 33.84], [-4.72, 8.61, 31.75], [-3.78, 6.09, 31.74], [-4.68, 4.76, 29.64], [3.37, 4.88, 29.72], [2.36, 3.5, 27.78], [-3.95, 6.09, 27.52]], "largest_force_eV_per_A": 0.065}, "notes_on_the_results": {"warnings": ["r²SCAN all but closes InAs's gap, so its edges are less sure."]}, "run_times": ["structure search with the learned potential PET-MAD and D3 (143 atoms): 418 s on 16 vCPUs (AMD EPYC).", "r²SCAN+rVV10 potentials and edges of a bulk crystal in our DFT code, 2 runs (2 to 6 atoms): 4 s each on 16 vCPUs (AMD EPYC).", "HSE06 band edges of a bulk crystal in our DFT code, 2 runs (2 to 6 atoms): 6 to 7 s each on 16 vCPUs (AMD EPYC).", "r²SCAN+rVV10 relaxation of a slab in our DFT code, 3 runs (44 to 143 atoms): 25 to 471 s each on 16 vCPUs (AMD EPYC, Intel Xeon).", "r²SCAN+rVV10 single point of a slab in our DFT code, 3 runs (44 to 143 atoms): 50 to 536 s each on 16 vCPUs (AMD EPYC, Intel Xeon)."]}